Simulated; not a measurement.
{"property": "segregation of a dopant, solute or vacancy to a planar fault", "host": "InP", "host_structure": "zinc-blende", "fault": "intrinsic stacking fault on (1 1 1)", "guest": "Sb on a site of In, neutral", "series": ["Guests on sites of In at the intrinsic stacking fault on (1 1 1) in zinc-blende InP"], "definition": "A segregation energy is that of the cell with the guest at a site, less that with it at the reference, 13.3 Å from the fault's middle. A negative one means that the fault binds the guest. The record is for this charge alone, which needn't be the stable one.", "method": "r²SCAN in VASP 6.6.1, with plane waves and PAW, in a fixed periodic cell of 192 sites, in which the faults lie 27 Å apart and the guest 14.6 Å from its images. The learned potential PET-MAD, which knows no charge, relaxed 20 starts, with the guest or its neighbours pushed off each site. r²SCAN relaxed every atom, from each ideal site, and from six pushes of the guest or a neighbour, shaken and without symmetry. It took the PAW files P, In and Sb_GW, and our own optimiser moved the atoms. Any Bader charges are critic2's, on VASP's grid, and any moments are within the PAW spheres. The plane waves had a cutoff of 350 eV, with Gaussian smearing of 0.01 eV, and energies are taken to zero width. The k-mesh was 2×2×1, shifted off Γ. Each final structure was run with and without spin, unless it had closed shells and a gap of over 0.4 eV, and the lower state kept. HSE06 and PBEsol repeated the main sites as single points on r²SCAN's structures, at 350 and 350 eV. The structures were scaled by 0.998 for PBEsol, which brings the pure host to that functional's own volume. HSE06 began from r²SCAN's spin, at the one k-point (¼, ¼, ¼) and with a coarser grid for the orbitals, and its energies add r²SCAN's change from those to its own mesh and grid. There is no spin–orbit coupling, and no vibration or temperature. Neighbours are listed out to 3.14 Å, or to 1.22 times the nearest one's distance if that is more. The clean fault's and the perfect crystal's values are from smaller cells, with their own meshes and cutoffs.", "known_errors": "No segregation energy has been checked against a measurement. Wider or longer cells moved ten guests' energies by 0.003 eV (3%) on average, and at most by 0.019. A search with about three times the starts, and harder shakes, changed one of 32 cases drawn at random by over 0.01 eV: an interstitial H, by 0.08. None of those guests had a lone pair. Any checks and tests that are quoted were made in another program, our DFT code, on like cells. On 33 cases in semiconductors, the two programs' segregation energies differed on average by 0.005 eV (2%) in r²SCAN and 0.004 (2%) in HSE06, and at most by 0.04 of 1.5 eV.", "segregation_energy_on_the_site_nearest_the_fault's_middle_eV": {"r2SCAN": -0.103, "HSE06": -0.097, "PBEsol": -0.103}, "agreement": "The methods agree on the sign. They span 0.006, or 6% of their mean size.", "sites": [{"height_ang": 0.43, "segregation_energy_eV": {"r2SCAN": -0.103, "HSE06": -0.097, "PBEsol": -0.103}, "r2SCAN": {"without_the_guest": {"stacking": "hexagonal", "neighbours_ang": "3 P at 2.576, 1 P at 2.581"}, "neighbours_ang": "1 P at 2.700, 2 P at 2.709, 1 P at 2.713", "move_off_the_site_ang": 0.03, "bader_charge_e": 0.8, "gap_on_a_mesh_that_misses_the_band_edges_eV": 0.83}}, {"height_ang": -3.01, "segregation_energy_eV": {"r2SCAN": -0.026, "HSE06": -0.027, "PBEsol": -0.025}, "r2SCAN": {"without_the_guest": {"stacking": "hexagonal", "neighbours_ang": "3 P at 2.576, 1 P at 2.581"}, "neighbours_ang": "3 P at 2.697, 1 P at 2.733", "move_off_the_site_ang": 0.01, "bader_charge_e": 0.8, "gap_on_a_mesh_that_misses_the_band_edges_eV": 0.8}}, {"height_ang": 3.87, "segregation_energy_eV": {"r2SCAN": -0.07}, "r2SCAN": {"without_the_guest": {"stacking": "cubic", "neighbours_ang": "4 P at 2.574"}, "neighbours_ang": "1 P at 2.694, 2 P at 2.705, 1 P at 2.712", "move_off_the_site_ang": 0.04, "bader_charge_e": 0.8, "gap_on_a_mesh_that_misses_the_band_edges_eV": 0.8}}, {"height_ang": 10.73, "segregation_energy_eV": {"r2SCAN": -0.002}, "r2SCAN": {"without_the_guest": {"stacking": "cubic", "neighbours_ang": "4 P at 2.575"}, "neighbours_ang": "2 P at 2.696, 1 P at 2.702, 1 P at 2.717", "move_off_the_site_ang": 0.01, "bader_charge_e": 0.8, "gap_on_a_mesh_that_misses_the_band_edges_eV": 0.79}}, {"height_ang": -13.32, "role": "the reference", "stands_at_eV": 0.0, "r2SCAN": {"without_the_guest": {"stacking": "cubic", "neighbours_ang": "4 P at 2.575"}, "neighbours_ang": "2 P at 2.696, 1 P at 2.699, 1 P at 2.720", "move_off_the_site_ang": 0.01, "bader_charge_e": 0.8, "gap_on_a_mesh_that_misses_the_band_edges_eV": 0.8}}], "change_in_the_fault's_energy_for_each_percent_of_those_sites_mJ_per_m2": {"about": "It's an estimate for dilute guests spread at random, with no segregation. One part sums the energies on the 3 atomic planes of In nearest the fault, and is uncertain by about 0.2, from the reference alone. The other is from the fault's own stress, as each per cent changes the lattice by +0.072%, taken as alike along all axes.", "r2SCAN": -1.8, "its_parts": {"from_the_sites": -2.1, "from_the_lattice": 0.2}}, "relaxation_volume_at_the_reference_from_the_cell's_pressure_r2SCAN_ang3": 11.3, "clean_fault_r2SCAN": {"energy_mJ_per_m2": 17.8, "expansion_along_the_normal_ang": 0.016, "volume_for_each_site_ang3": 26.3}, "perfect_crystal_r2SCAN": {"space_group": "F-43m (216)", "unstrained_cell_to_which_the_indices_refer": {"a_ang": 5.946, "b_ang": 5.946, "c_ang": 5.946, "alpha": 90.0, "beta": 90.0, "gamma": 90.0}, "bulk_modulus_at_fixed_shape_and_sites_GPa": 70, "unstrained_gap_on_its_own_denser_mesh_eV": 0.94}, "structures_r2SCAN": {"about": "The atoms are those nearest the guest, in Å from it, with z along the fault's normal.", "cell_ang": [[12.614, -7.283, 0.0], [0.0, 14.566, 0.0], [0.0, 0.0, 27.482]], "at_a_height_of_0.43_ang": ["Sb 0.000 0.000 0.000", "P 0.003 2.557 -0.870", "P 2.223 -1.273 -0.875", "P -2.224 -1.277 -0.877", "P 0.004 0.010 2.713", "In 0.002 2.459 -3.440", "In 2.131 -1.224 -3.442", "In -2.129 -1.225 -3.443", "In 2.125 -3.670 0.031", "In -2.124 -3.671 0.030", "In -2.120 3.679 0.033", "P 0.001 0.002 -4.247", "In 2.124 3.681 0.034", "In -4.249 0.004 0.031", "In 4.251 0.004 0.033", "In -2.118 -1.217 3.485", "In 2.123 -1.218 3.488", "In 0.002 2.457 3.491"], "at_the_reference": ["Sb 0.000 0.000 0.000", "P -0.001 -2.532 -0.921", "P -2.198 1.262 -0.926", "P 2.199 1.262 -0.926", "P 0.000 -0.009 2.720", "In 2.118 3.663 -0.013", "In -2.118 3.663 -0.013", "In 4.237 -0.005 -0.012", "In -2.119 -3.670 -0.011", "In 2.118 -3.670 -0.011", "In -4.237 -0.005 -0.013", "In 0.000 2.444 3.464", "In -2.124 -1.233 3.467", "In 2.124 -1.233 3.467", "In 0.000 -2.451 -3.489", "In 2.122 1.222 -3.492", "In -2.123 1.222 -3.492"]}, "run_times": ["r²SCAN relaxation of the perfect crystal, in VASP (2 atoms): 128 s on 16 vCPUs (AMD EPYC).", "r²SCAN relaxation of a fault, with single points of it and of the perfect crystal, in VASP (16 atoms): 157 s on 32 vCPUs (AMD EPYC).", "a search of a guest's sites and forms on the learned potential PET-MAD (192 atoms): 103 s on 16 vCPUs (AMD EPYC).", "r²SCAN runs of the wide cell without a guest, in VASP, 2 runs (192 atoms): 641 to 2,124 s each on 32 vCPUs (AMD EPYC).", "r²SCAN relaxation and single point of a guest at one site, in VASP, 35 runs (192 atoms): 1,222 to 5,688 s each on 32 vCPUs (AMD EPYC, Intel Xeon).", "HSE06 single points on r²SCAN's structures, in VASP, 3 runs (192 atoms): 3,216 to 4,274 s each on 32 vCPUs (AMD EPYC, Intel Xeon).", "PBEsol search for the perfect crystal's volume, in VASP (2 atoms): 20 s on 16 vCPUs (AMD EPYC).", "PBEsol single points on r²SCAN's structures, in VASP, 3 runs (192 atoms): 245 to 274 s each on 32 vCPUs (AMD EPYC, Intel Xeon)."]}